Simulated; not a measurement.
{"property": "how strain changes a point defect's energies", "host": "zinc-blende AlAs", "formula": "AlAs", "defect": "Si on a site of Al paired with a vacancy of Al", "symbol": "Si_Al–v_Al", "method": "Plane-wave PAW DFT, in a supercell of 256 sites with one k-point away from Γ, Gaussian smearing of 0.01 eV and no symmetry, at 0 K and without vibrations, dispersion or spin–orbit coupling. Each charge starts from its own lowest site, structure and spin, which a search of many sites, rebonded shapes and random moves had found in r²SCAN and HSE06, without strain and with an older build. Other low shapes or spins were tried again here, and any that came lower was taken. HSE06 relaxed the atoms to 0.005 eV/Å without strain, and to 0.01 at each strain of the series. DD-r²SCAN and r²SCAN each moved the atoms again, without strain. Each method has its own lattice and elastic constants, and its cutoff's middle is 390 eV in HSE06, 450 eV in DD-r²SCAN and 450 eV in r²SCAN. DD-r²SCAN is a dielectric-dependent global hybrid on r²SCAN, whose 12.1% of exact exchange is the inverse of r²SCAN's optical permittivity. G₀W₀ gives only the slope of the host's gap, on r²SCAN's orbitals and lattice and among 6×6×6 k-points. Each relaxed cell was searched for lower electronic states, with an open shell's net spin held. A strained one starts from the unstrained structure and magnetic order, so another form may come lower under strain. Dipoles come from the stress less the perfect supercell's, averaged over the defect's own symmetry. Charged formation energies have Kumagai and Oba's correction, with r²SCAN's static permittivity and its slope in the strain. Their dipoles take the band edge's own slope, in place of the program's estimated offset.", "known_error": "Against measurements, and as a share of their mean size, HSE06 missed the volumes of 12 dopants in Si, Ge, GaAs and diamond by 20% on average, the pressure shifts of 16 levels in Si, Ge, GaAs and InP by 19%, and the traceless dipoles of 6 defects in Si and diamond by 26%, with every clear sign right. Most of those levels' shifts are largely the band's own. No other host was checked, and so no oxide or nitride.", "definitions": "Strain and stress are positive in tension. The conventional cell's a lies along x and its b in the plane of x and y, and tensors are listed as xx, yy, zz, yz, xz and xy. The elastic dipole is minus the formation energy's slope in the strain, with the atoms' chemical potentials fixed. The relaxation volume is that energy's slope in the pressure, where 1 Å³ is 6.24 meV/GPa. It's the crystal's change of volume at a fixed number of sites. An atom's listed neighbours are only its nearest, and may leave out bonds that are over about a tenth longer. So these volumes and the series leave out the new site that a vacancy's atom may take elsewhere, which its formation volume and enthalpy would include. A charged defect's values depend on where its electrons go, and have the Fermi level tied to the valence band's top unless they name the conduction band. Where a strain splits either edge, dipoles and slopes take its mean, while the series takes the highest valence state and the lowest conduction one. Under biaxial strain the crystal is a film on the named plane with a free face, and under uniaxial stress a bar along the named direction with free sides, both by linear elasticity. Slopes are for the printed orientation under each equivalent plane or direction. The series takes at each sign the one that lowers the energy most, as if the defect could turn. Each charge is oriented and turned by itself, so the difference of two charges' printed slopes needn't be a level's.", "notes": ["At the charge 0: Another spin lay close in the search, so the spin is uncertain.", "By the search it can also take the charge +1, at which it wasn't strained.", "At a biaxial strain of -2% in HSE06, the charge -1 may have changed its form, as an atom moved 0.34 Å and its spin moved."], "host_crystal": {"space_group": "F-43m", "a_b_c_Å": {"HSE06": [5.683, 5.683, 5.683], "DD-r²SCAN": [5.668, 5.668, 5.668], "r²SCAN": [5.679, 5.679, 5.679]}, "volume_per_atom_Å3": {"HSE06": 22.94, "DD-r²SCAN": 22.76, "r²SCAN": 22.89}, "bulk_modulus_GPa": {"HSE06": 76, "DD-r²SCAN": 78, "r²SCAN": 76}, "elastic_constants_in_HSE06_GPa": {"C11": 116, "C12": 55, "C44": 57}, "band_gap_eV": {"HSE06": 2.09, "DD-r²SCAN": 2.34, "r²SCAN": 1.81}, "gap_under_pressure_meV_per_GPa": {"HSE06": -21.4, "DD-r²SCAN": -18.2, "r²SCAN": -19.6, "G₀W₀": -13.2}, "dipole_to_add_per_unit_charge_for_the_conduction_band_in_HSE06_eV": [-1.6, -1.6, -1.6, 0.0, 0.0, 0.0]}, "states": [{"charge": 0, "net_spin_μB": 2, "structure_in_HSE06": {"point_group_within_0.04_Å": "m", "in_words": "One Si has 4 As at 2.34 to 2.41 Å, and lies on a site of Al, which in the perfect crystal has 4 neighbours at a mean 2.46 Å. A site of Al, which in the perfect crystal has 4 neighbours at a mean 2.46 Å, is empty, with 2 As at 2.19 to 2.27 Å and 2 As at 2.50 to 2.51 Å from its middle. The largest moments, in μB, are 0.56 on As, 0.56 on As and 0.14 on As.", "nearest_atoms_Å": ["Si 0.04 1.42 -1.42", "As 1.18 -2.71 2.71", "As 1.14 -0.05 0.05", "As 1.34 2.84 -2.84", "As -1.40 0.07 -2.81", "As -1.40 2.81 -0.07", "As -1.47 0.01 2.89", "As -1.47 -2.89 -0.01"]}, "Bader_charges_and_volumes_in_HSE06": "Si +1.21 e and 14.4 Å³; the perfect host's Al +2.07 e and 7.4 Å³; the perfect host's As -2.07 e and 38.5 Å³", "elastic_dipole_eV": {"HSE06": [-8.0, -5.0, -5.0, -2.7, -0.6, 0.6], "DD-r²SCAN": [-7.8, -4.7, -4.7, -2.8, -0.6, 0.6], "r²SCAN": [-7.8, -5.0, -5.0, -2.9, -1.0, 1.0]}, "relaxation_volume_Å3": {"HSE06": -12.6, "DD-r²SCAN": -11.7, "r²SCAN": -12.5}, "slopes_of_the_formation_energy": {"meV_per_%_of_biaxial_strain": {"(0 0 1), (0 1 0)": {"HSE06": 82, "DD-r²SCAN": 80, "r²SCAN": 81}, "(1 0 0)": {"HSE06": 23, "DD-r²SCAN": 20, "r²SCAN": 25}}, "meV_per_%_of_strain_under_uniaxial_stress": {"[1 1 0], [1 0 -1]": {"HSE06": 34, "DD-r²SCAN": 33, "r²SCAN": 30}, "[1 -1 0], [1 0 1]": {"HSE06": 47, "DD-r²SCAN": 46, "r²SCAN": 50}, "[0 1 1]": {"HSE06": 39, "DD-r²SCAN": 38, "r²SCAN": 42}, "[0 1 -1]": {"HSE06": -16, "DD-r²SCAN": -19, "r²SCAN": -17}}}}, {"charge": -1, "net_spin_μB": 1, "structure_in_HSE06": {"point_group_within_0.04_Å": "1", "in_words": "One Si has 4 As at 2.34 to 2.41 Å, and lies on a site of Al, which in the perfect crystal has 4 neighbours at a mean 2.46 Å. A site of Al, which in the perfect crystal has 4 neighbours at a mean 2.46 Å, is empty, with 3 As at 2.21 to 2.28 Å and 1 As at 2.51 Å from its middle. The largest moments, in μB, are 0.57 on As.", "nearest_atoms_Å": ["Si -1.40 -0.04 -1.41", "As 2.68 1.34 0.16", "As 2.65 -1.22 2.73", "As 0.02 -1.17 0.07", "As -2.84 -1.34 -2.83", "As -2.81 1.40 -0.08", "As -0.06 1.41 -2.78", "As -0.03 1.49 2.89"]}, "Bader_charges_and_volumes_in_HSE06": "Si +1.19 e and 14.5 Å³", "elastic_dipole_eV": {"HSE06": [-7.1, -7.6, -6.5, -1.8, 2.3, 1.9], "DD-r²SCAN": [-6.6, -7.2, -6.1, -1.8, 2.4, 2.0], "r²SCAN": [-6.9, -7.3, -6.0, -1.8, 2.4, 2.2]}, "relaxation_volume_Å3": {"HSE06": -15.0, "DD-r²SCAN": -13.6, "r²SCAN": -14.2}, "relaxation_volume_with_the_Fermi_level_at_the_conduction_band_Å3": {"HSE06": -11.5, "DD-r²SCAN": -10.7, "r²SCAN": -11.1}, "slopes_of_the_formation_energy": {"meV_per_%_of_biaxial_strain": {"(0 0 1)": {"HSE06": 85, "DD-r²SCAN": 81, "r²SCAN": 84}, "(0 1 0)": {"HSE06": 63, "DD-r²SCAN": 59, "r²SCAN": 60}, "(1 0 0)": {"HSE06": 74, "DD-r²SCAN": 70, "r²SCAN": 68}}, "meV_per_%_of_strain_under_uniaxial_stress": {"[1 1 0]": {"HSE06": 22, "DD-r²SCAN": 19, "r²SCAN": 19}, "[1 -1 0]": {"HSE06": 62, "DD-r²SCAN": 60, "r²SCAN": 63}, "[1 0 -1], [0 1 1]": {"HSE06": 54, "DD-r²SCAN": 53, "r²SCAN": 52}, "[0 1 -1]": {"HSE06": 18, "DD-r²SCAN": 15, "r²SCAN": 15}, "[1 0 1]": {"HSE06": 8, "DD-r²SCAN": 5, "r²SCAN": 5}}}}, {"charge": -2, "net_spin_μB": 0, "structure_in_HSE06": {"point_group_within_0.04_Å": "m", "in_words": "One Si has 4 As at 2.34 to 2.41 Å, and lies on a site of Al, which in the perfect crystal has 4 neighbours at a mean 2.46 Å. A site of Al, which in the perfect crystal has 4 neighbours at a mean 2.46 Å, is empty, with 4 As at 2.22 to 2.28 Å from its middle.", "nearest_atoms_Å": ["Si -1.40 -0.04 -1.40", "As 2.70 1.31 0.13", "As 2.68 -1.25 2.68", "As 0.13 1.31 2.70", "As 0.04 -1.19 0.04", "As -2.79 1.41 -0.06", "As -2.84 -1.34 -2.84", "As -0.06 1.41 -2.79"]}, "Bader_charges_and_volumes_in_HSE06": "Si +1.17 e and 14.7 Å³", "elastic_dipole_eV": {"HSE06": [-7.3, -8.2, -7.3, -0.1, 0.4, -0.1], "DD-r²SCAN": [-6.7, -7.6, -6.7, -0.1, 0.4, -0.1], "r²SCAN": [-6.6, -7.6, -6.6, -0.1, 0.4, -0.1]}, "relaxation_volume_Å3": {"HSE06": -16.0, "DD-r²SCAN": -14.3, "r²SCAN": -14.7}, "relaxation_volume_with_the_Fermi_level_at_the_conduction_band_Å3": {"HSE06": -9.2, "DD-r²SCAN": -8.5, "r²SCAN": -8.4}, "slopes_of_the_formation_energy": {"meV_per_%_of_biaxial_strain": {"(0 0 1), (1 0 0)": {"HSE06": 86, "DD-r²SCAN": 79, "r²SCAN": 79}, "(0 1 0)": {"HSE06": 67, "DD-r²SCAN": 60, "r²SCAN": 60}}, "meV_per_%_of_strain_under_uniaxial_stress": {"[1 1 0], [0 1 1]": {"HSE06": 43, "DD-r²SCAN": 40, "r²SCAN": 40}, "[1 -1 0], [0 1 -1]": {"HSE06": 40, "DD-r²SCAN": 38, "r²SCAN": 38}, "[1 0 -1]": {"HSE06": 37, "DD-r²SCAN": 34, "r²SCAN": 34}, "[1 0 1]": {"HSE06": 28, "DD-r²SCAN": 25, "r²SCAN": 26}}}}], "levels": [{"transition": "(0/-1)", "above_the_valence_band_eV": {"HSE06": 0.79, "DD-r²SCAN": 0.91, "r²SCAN": 0.62}, "growth_of_its_distance_from_the_valence_band_meV_per_GPa": {"HSE06": -15, "DD-r²SCAN": -12, "r²SCAN": -10}, "growth_of_its_distance_from_the_conduction_band_meV_per_GPa": {"HSE06": -7, "DD-r²SCAN": -6, "r²SCAN": -9}}, {"transition": "(-1/-2)", "above_the_valence_band_eV": {"HSE06": 1.11, "DD-r²SCAN": 1.24, "r²SCAN": 0.93}, "growth_of_its_distance_from_the_valence_band_meV_per_GPa": {"HSE06": -7, "DD-r²SCAN": -4, "r²SCAN": -3}, "growth_of_its_distance_from_the_conduction_band_meV_per_GPa": {"HSE06": -15, "DD-r²SCAN": -14, "r²SCAN": -17}}], "agreement_of_the_methods": "Each of the defect's volumes and slopes has 3 methods. Of the 28 that aren't close to zero, they agree on every sign, and their range is a median 9% of the largest size. They agree on the order of the charges' volumes.", "series_in_HSE06": {"hydrostatic_pressure": {"volume_change_%": [-1.5, 0.0, 1.5], "pressure_GPa": [1.17, 0.0, -1.1], "band_gap_eV": [2.066, 2.091, 2.114], "charge_0": {"change_in_formation_energy_meV": [-101, 0, 78], "mean_distance_from_Si_to_its_4_nearest_As_Å": [2.378, 2.389, 2.399], "mean_distance_from_an_empty_site_of_Al_to_its_neighbours_Å": [2.314, 2.368, 2.421]}, "charge_-1": {"change_in_formation_energy_meV": [-118, 0, 95], "mean_distance_from_Si_to_its_4_nearest_As_Å": [2.382, 2.392, 2.403], "mean_distance_from_an_empty_site_of_Al_to_its_neighbours_Å": [2.257, 2.301, 2.346]}, "charge_-2": {"change_in_formation_energy_meV": [-126, 0, 104], "mean_distance_from_Si_to_its_4_nearest_As_Å": [2.385, 2.395, 2.405], "mean_distance_from_an_empty_site_of_Al_to_its_neighbours_Å": [2.199, 2.235, 2.272]}, "(0/-1)_above_the_valence_band_eV": [0.771, 0.788, 0.805], "(-1/-2)_above_the_valence_band_eV": [1.097, 1.105, 1.114]}, "biaxial_strain_on_(0 0 1)_unless_another_is_named": {"strain_%": [-2.0, -1.0, 0.0, 1.0, 2.0], "stress_GPa": [-2.53, -1.23, 0.0, 1.15, 2.24], "volume_change_per_unit_strain": 1.05, "band_gap_eV": [1.918, 2.006, 2.091, 1.98, 1.877], "rise_of_the_valence_top_beyond_its_mean_slope_meV": [76, 36, 0, 65, 129], "what_spin–orbit_coupling_would_add_to_that_rise_meV": [1, 0, 0, -27, -43], "charge_0": {"plane": ["(0 0 1)", "(0 0 1)", null, "(1 0 0)", "(1 0 0)"], "change_in_formation_energy_meV": [-257, -102, 0, 14, 10], "mean_distance_from_Si_to_its_4_nearest_As_Å": [2.373, 2.381, 2.389, 2.395, 2.401], "mean_distance_from_an_empty_site_of_Al_to_its_neighbours_Å": [2.273, 2.325, 2.368, 2.401, 2.44]}, "charge_-1": {"plane": ["(0 0 1)", "(0 0 1)", null, "(0 1 0)", "(0 1 0)"], "change_in_formation_energy_meV": [-332, -137, 0, -15, -52], "mean_distance_from_Si_to_its_4_nearest_As_Å": [2.374, 2.384, 2.392, 2.398, 2.403], "mean_distance_from_an_empty_site_of_Al_to_its_neighbours_Å": [2.212, 2.264, 2.301, 2.334, 2.366]}, "charge_-2": {"plane": ["(0 0 1)", "(0 0 1)", null, "(0 1 0)", "(0 1 0)"], "change_in_formation_energy_meV": [-356, -165, 0, -72, -158], "mean_distance_from_Si_to_its_4_nearest_As_Å": [2.379, 2.387, 2.395, 2.4, 2.405], "mean_distance_from_an_empty_site_of_Al_to_its_neighbours_Å": [2.19, 2.212, 2.235, 2.265, 2.295]}, "(0/-1)_above_the_valence_band_eV": [0.713, 0.753, 0.788, 0.759, 0.725], "(-1/-2)_above_the_valence_band_eV": [1.081, 1.077, 1.105, 1.048, 0.999]}, "uniaxial_stress_along_[1 1 0]_unless_another_is_named": {"strain_%": [-1.0, 0.0, 1.0], "stress_GPa": [-1.19, 0.0, 1.14], "volume_change_per_unit_strain": 0.51, "band_gap_eV": [2.005, 2.091, 2.03], "rise_of_the_valence_top_beyond_its_mean_slope_meV": [62, 0, 31], "what_spin–orbit_coupling_would_add_to_that_rise_meV": [-25, 0, -3], "charge_0": {"direction": ["[1 -1 0]", null, "[0 1 -1]"], "change_in_formation_energy_meV": [-57, 0, -19], "mean_distance_from_Si_to_its_4_nearest_As_Å": [2.384, 2.389, 2.391], "mean_distance_from_an_empty_site_of_Al_to_its_neighbours_Å": [2.344, 2.368, 2.382]}, "charge_-1": {"direction": ["[1 -1 0]", null, "[1 0 1]"], "change_in_formation_energy_meV": [-134, 0, -27], "mean_distance_from_Si_to_its_4_nearest_As_Å": [2.388, 2.392, 2.394], "mean_distance_from_an_empty_site_of_Al_to_its_neighbours_Å": [2.278, 2.301, 2.317]}, "charge_-2": {"direction": ["[1 1 0]", null, "[1 0 1]"], "change_in_formation_energy_meV": [-170, 0, -39], "mean_distance_from_Si_to_its_4_nearest_As_Å": [2.391, 2.395, 2.396], "mean_distance_from_an_empty_site_of_Al_to_its_neighbours_Å": [2.224, 2.235, 2.251]}, "(0/-1)_above_the_valence_band_eV": [0.711, 0.788, 0.78], "(-1/-2)_above_the_valence_band_eV": [1.068, 1.105, 1.094]}}, "run_times": ["r²SCAN relaxation and search for lower states of the perfect supercell, in the DFT code (256 atoms): 180 s on 32 vCPUs (AMD EPYC).", "r²SCAN relaxation, in the DFT code, 2 runs (255 atoms): 443 to 466 s each on 16 vCPUs (AMD EPYC 9755).", "HSE06 relaxation and search for lower states of the perfect supercell, in the DFT code (256 atoms): 62 s on one H200.", "HSE06 relaxation, in the DFT code, 2 runs (255 atoms): 30 to 34 s each on one H100.", "HSE06 relaxation and search for lower states, in the DFT code, 3 runs (255 atoms): 69 to 78 s each on one H100.", "HSE06 relaxations and searches for lower states under strain of the perfect supercell, in the DFT code, 5 runs (256 atoms): 112 to 215 s each on one H200.", "HSE06 relaxations and searches for lower states under strain of the perfect supercell, in the DFT code, 3 runs (256 atoms): 128 to 234 s each on one H100.", "HSE06 relaxations and searches for lower states under strain, in the DFT code, 3 runs (255 atoms): 496 to 520 s each on one H100.", "DD-r²SCAN relaxation and search for lower states of the perfect supercell, in the DFT code (256 atoms): 93 s on one H100.", "DD-r²SCAN relaxation and search for lower states, in the DFT code, 3 runs (255 atoms): 91 to 112 s each on one H100.", "r²SCAN relaxation and search for lower states, in the DFT code, 3 runs (255 atoms): 374 to 790 s each on 32 vCPUs (AMD EPYC 9755)."]}